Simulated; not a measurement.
{"property": "ideal tensile strength", "host": "Co", "host_structure": "fcc", "load": "tension along [1 1 1]", "series": ["Ideal strengths of fcc Co", "The ideal strength of fcc crystals in tension along [1 1 1]"], "definition": "The crystal is stretched along [1 1 1], which is z, with its atoms and the other five stresses relaxed. The x axis is along [1 -1 0]. The ideal strength is the first peak of the true stress against the engineering strain, along a path that keeps the cell's periodicity and the symmetry that the load leaves. It is an upper bound for a crystal with no defects, and real ones usually fail far below it.", "method": "PBEsol, r²SCAN and RPBE each relaxed the crystal and followed its own path, in VASP 6.6.1 (a patched build), in a cell of 1 atom with 27,000 k-points and Methfessel–Paxton smearing of 0.16 eV. All values are from plane waves to 600 eV and the PAW dataset Co_sv_GW. Stresses were corrected for the basis's Pulay stress. An optimiser of ours relaxed whatever the load's symmetry leaves free, until what was left should change the stress by about 1% or 0.02 GPa, though a point, even the peak, can be some 6% high where the crystal is about to give way. The highest point was then nudged, within that symmetry, and relaxed again more tightly. A fall of under 2% or 0.12 GPa isn't counted as a peak. The peak is the highest calculated point, so its strain can be off by half a step, and its stress can be about 2% low. The runs had collinear spin, from a ferromagnetic start. PBEsol's path was tested near its highest stress, and further back if it was unstable there. The test took the phonons by finite displacements (Phonopy), at the 32 wavevectors of a supercell of 32 atoms with 250 k-points, and long waves in every direction from the elastic constants under that stress. It misses instabilities at other wavevectors, and any that has healed by that strain. Wavevectors are in the conventional cell's reciprocal vectors. There is no spin–orbit coupling, zero-point motion or temperature.", "known_errors": "On the cases calculated so far, the main method missed its check against published measurements, most of them taken from abstracts or at second hand: the limit in tension should be at least the strength of the best whiskers, nanowires and sheets, and was 2.4 times that at the median of 31 axes. But it was over 10% below in 5, mostly fcc metals along [1 1 0], whose measurements are themselves doubtful. Over all, the order was right in 84% of the pairs whose measurements differ by over 30%. In a sample of cases, a finer k-mesh with less smearing moved most peaks by under 1%, but several metals' by up to 7%. Where a curve pauses, the mesh can also decide whether that pause counts as the first peak, and so change the value severalfold. Single points in a second code, our DFT code, on the same structures gave most peak stresses within 2%, and all over 1 GPa within 6%. A metal's first slope is less certain than its peak. r²SCAN overstates ferromagnetic metals' moments, so PBEsol is the main method here.", "doubts": ["Some of these results are doubtful; see the notes after them."], "peak_stress_GPa": {"PBEsol": 41.2, "r2SCAN": 36.3, "RPBE": 32.6}, "agreement": "The methods span 8.6 GPa, or 23% of their mean size.", "strain_at_the_peak_percent": {"PBEsol": 25.0, "r2SCAN": 15.0, "RPBE": 25.0}, "how_the_path_ends": {"PBEsol, r2SCAN and RPBE": "The stress passes through a smooth peak."}, "earlier_instability": "In PBEsol the path becomes unstable at about 10.3% strain and 29.8 GPa, which is 72% of its highest stress, by a soft phonon at q = (0.5, 0.5, -0.5). Beyond that the crystal would leave this path. It may fail there, or turn into a less symmetric form that carries more, which wasn't followed.", "peak_stress_over_modulus_under_this_load_PBEsol": 0.1, "unstrained_crystal": {"space_group": "Fm-3m (225)", "conventional_cell_to_which_the_indices_refer": {"PBEsol": {"a_ang": 3.468}, "r2SCAN": {"a_ang": 3.511}, "RPBE": {"a_ang": 3.555}}, "modulus_under_this_load_from_the_elastic_constants_PBEsol_GPa": 413, "the_same_from_a_parabola_through_the_path's_first_three_points_PBEsol_GPa": 415, "structure_PBEsol": {"cell_ang": [[-1.226, -0.708, 2.002], [1.226, -0.708, 2.002], [0.0, 1.416, 2.002]], "atoms_ang": ["Co 0.000 0.000 0.000"]}}, "path_PBEsol": {"columns": ["strain_percent", "stress_GPa", "energy_meV_per_atom", "volume_change_percent", "strain_along_x_percent", "strain_along_y_percent", "the_Co–Co_bond_that_stretches_most_ang", "moment_muB_per_cell"], "rows": ["0.0 | 0.01 | 0.0 | 0.0 | 0.0 | 0.0 | 2.452 | 1.61", "1.0 | 4.01 | 1.4 | 0.6 | -0.2 | -0.2 | 2.467 | 1.61", "2.5 | 9.46 | 8.0 | 1.5 | -0.5 | -0.5 | 2.489 | 1.62", "5.0 | 17.3 | 29.7 | 3.1 | -0.9 | -0.9 | 2.528 | 1.64", "7.5 | 24.0 | 62.8 | 4.8 | -1.3 | -1.3 | 2.566 | 1.66", "10.0 | 29.4 | 105.2 | 6.5 | -1.6 | -1.6 | 2.606 | 1.67", "12.5 | 33.5 | 154.8 | 8.4 | -1.9 | -1.9 | 2.647 | 1.69", "15.0 | 36.8 | 209.9 | 10.2 | -2.1 | -2.1 | 2.688 | 1.7", "17.5 | 38.9 | 269.0 | 12.0 | -2.4 | -2.4 | 2.729 | 1.71", "20.0 | 40.2 | 330.5 | 13.9 | -2.6 | -2.6 | 2.771 | 1.73", "22.5 | 41.0 | 393.3 | 15.8 | -2.8 | -2.8 | 2.813 | 1.74", "25.0 | 41.2 | 456.6 | 17.7 | -2.9 | -2.9 | 2.855 | 1.75", "27.5 | 41.0 | 519.8 | 19.7 | -3.1 | -3.1 | 2.898 | 1.76", "30.0 | 40.6 | 582.3 | 21.7 | -3.3 | -3.3 | 2.941 | 1.77", "32.5 | 40.0 | 643.8 | 23.6 | -3.4 | -3.4 | 2.985 | 1.77"]}, "tests_of_stability_PBEsol": {"columns": ["strain_percent", "lowest_phonon", "stiffness_of_the_softest_long_wave_GPa"], "rows": ["7.5 | 1.94 THz at q = (0.5, 0.5, -0.5) | 45.8", "10.0 | 0.59 THz at q = (0.5, 0.5, -0.5) | 33.9", "12.5 | 1.78i THz at q = (1, 0, 0) | 26.0", "20.0 | 3.65i THz at q = (1, 0, 0) | -0.3"]}, "path_r2SCAN_strain_percent_and_stress_GPa": "0.0 0.0; 1.0 4.05; 2.5 9.61; 5.0 17.5; 7.5 24.2; 10.0 29.7; 12.5 33.9; 15.0 36.3; 17.5 35.7; 20.0 35.5", "path_RPBE_strain_percent_and_stress_GPa": "0.0 0.0; 1.0 3.2; 2.5 7.67; 5.0 14.0; 7.5 19.3; 10.0 23.8; 12.5 27.2; 15.0 29.5; 17.5 31.1; 20.0 32.0; 22.5 32.4; 25.0 32.6; 27.5 32.6; 30.0 32.2; 32.5 31.7", "at_the_highest_stress_PBEsol": {"space_group": "R-3m (166)", "stresses_xx_yy_zz_yz_xz_xy_GPa_tension_positive": [0.0, 0.0, 41.2, 0.0, 0.0, 0.0], "bonds_in_the_cell_with_their_lengths_unstrained_and_here_ang": ["3 Co–Co: 2.45 to 2.86", "3 Co–Co: 2.45 to 2.38"], "structure": {"cell_ang": [[-1.19, -0.687, 2.503], [1.19, -0.687, 2.503], [0.0, 1.374, 2.503]], "atoms_ang": ["Co 0.000 0.000 0.000"]}}, "notes_on_the_results": {"doubts": ["The functionals peak at very different strains, so they may not fail in the same way."]}, "run_times": ["PBEsol relaxation of the crystal, in VASP (1 atoms): 132 s on 16 vCPUs (AMD EPYC).", "PBEsol relaxations along the path, in VASP, 2 runs (1 atoms): 341 to 1,242 s each on 16 vCPUs (AMD EPYC).", "PBEsol phonons and stiffness of the unstrained crystal, in VASP (32 atoms): 4,375 s on 32 vCPUs (AMD EPYC).", "PBEsol phonons and stiffness of the strained crystal, in VASP, 4 runs (32 atoms): 7,479 to 10,109 s each on 32 vCPUs (AMD EPYC, Intel Xeon).", "r²SCAN relaxation of the crystal, in VASP (1 atoms): 196 s on 16 vCPUs (AMD EPYC).", "r²SCAN relaxations along the path, in VASP, 3 runs (1 atoms): 1,246 to 1,744 s each on 16 vCPUs (AMD EPYC).", "RPBE relaxation of the crystal, in VASP (1 atoms): 104 s on 16 vCPUs (AMD EPYC).", "RPBE relaxations along the path, in VASP, 2 runs (1 atoms): 416 to 1,313 s each on 16 vCPUs (AMD EPYC)."]}